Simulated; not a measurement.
{"subject": "a clean grain boundary", "material": "MoSi2 (C11b)", "boundary": "(433) twin boundary", "method": "Plane-wave PAW DFT in our DFT code, at 0 K, without vibrations or spin–orbit coupling. The cell is a periodic bicrystal of 114 atoms, with two equivalent boundaries about 12 Å apart. r²SCAN relaxed its atoms (to 0.01 eV/Å, from a shaken start in place of the program's test for saddles) and its third vector, with the other two held at r²SCAN's bulk lattice. The boundary's energy is the bicrystal's excess over the perfect crystal, on the same k-points in the plane. The work of separation is the energy to part one boundary into two faces in the same repeat, so it has no plastic work and no larger reconstruction. The faces are as the cut leaves them, and may keep part of the boundary. r²SCAN relaxed the faces on a coarser mesh, and their energy is on the bicrystal's. The values in PBEsol and RPBE are single points on r²SCAN's structures, scaled evenly to each method's own bulk volume. The bicrystal's mesh has 54 k-points, a Gaussian smearing of 0.15 eV is extrapolated to none, and the smooth cutoff's middle is 450 eV in r²SCAN, 450 eV in PBEsol and 450 eV in RPBE. The search for lower electronic states was on for these energies.", "search": "Potentials only proposed the structures. 673 trials, many with annealing, varied the grains' slide and the boundary's number of atoms, in repeats of up to 2 coincidence cells, at the crystal's own composition. Most ran on the learned potential NEP89, and the learned potential PET-MAD ranked the best. The first two searches, which were independent, ended on the same energy. r²SCAN relaxed 5 candidates, and this is the lowest that ended soundly, or the simplest within 0.003 J/m² plus 0.7% of it. The cut is the weakest that the potential found among 114 flat and wavy ones.", "lab_check": "Our energies of conducting compounds' boundaries have no lab check, as we found no usable measurement.", "our_tests": "These are of samples from all our crystals. Of 62 boundaries searched again, about three times as long and from other seeds, 4 fell by 3 to 5% in energy and no other by over 1%. In 30, grains 1.7 times as thick changed the energy by 1.3% on average (at most 6.5%), and the excess volume by 0.03 Å (10% of its mean). Relaxing 13 again, with no symmetry and the program's own tolerances and test for saddles, left 12 within 0.5%, while one grain of the other transformed. On six, VASP's r²SCAN was within 3% of our DFT code's in the work of separation, and in the energy within 4%, or 0.003 J/m² for a twin of 0.02.", "doubts": ["Its work of separation is an upper bound, as a larger repeat or a further search may find a weaker cut."], "geometry": {"relation": "The upper grain is the lower one turned by 180° about the boundary's normal.", "disorientation_deg": 32, "lower_grain's_directions": {"x": "[01-1]"}, "r²SCAN_lattice_constants_A": [3.202, 3.202, 7.818], "in_series": ["twins by 180° about the boundary's normal"]}, "boundary_energy_J_m2": {"r²SCAN": 1.818, "PBEsol": 1.787, "RPBE": 1.608}, "work_of_separation_J_m2": {"r²SCAN": 3.08, "PBEsol": 3.46, "RPBE": 2.66}, "agreement": "The methods agree on the sign of the boundary's energy, and span 12% of r²SCAN's value. The methods agree on the sign of the work of separation, and span 26% of r²SCAN's value.", "r²SCAN_form": {"about": "A bond joins unlike atoms within 3.28 Å, so any between like atoms go uncounted. An atom is disturbed if its nearest shells, of twelve or more atoms, lie, as a root mean square, over a tenth of the shortest bond from their places in either grain. A hole's radius is the distance from its middle to the nearest nucleus. Counts are for one boundary.", "excess_volume_A3_per_A2": 0.2, "repeat_in_coincidence_cells": 1, "repeat's_area_A2": 64.4, "the_boundary's_plane_is": "no mirror or glide plane", "disturbed_atoms_per_nm2": 37.2, "net_bonds_missing_per_nm2": 12.4, "bonds_cut_in_separation_per_nm2": 15.5, "shortest_distances_A": {"bicrystal": {"Mo–Mo": 2.97, "Mo–Si": 2.39, "Si–Si": 2.44}, "bulk": {"Mo–Mo": 3.2, "Mo–Si": 2.6, "Si–Si": 2.58}}, "roomiest_hole's_radius_A": {"bicrystal": 2.04, "bulk": 1.73}}, "r²SCAN_sites": {"about": "The 12 most disturbed of the boundary's unlike sites, and then the bulk's.", "columns": ["element", "height_over_the_boundary_A", "in_each_repeat", "bonds", "shortest_bond_A", "mean_bond_A", "voronoi_volume_A3", "bader_charge_e"], "rows": [["Si", -0.57, 1, 4, 2.52, 2.55, 14.1, -0.07], ["Si", 0.57, 1, 4, 2.39, 2.46, 13.1, -0.07], ["Si", 0.61, 1, 4, 2.45, 2.5, 13.2, -0.13], ["Mo", -0.53, 1, 8, 2.45, 2.52, 13.7, 0.08], ["Mo", 0.56, 1, 8, 2.41, 2.48, 12.7, -0.05], ["Si", -0.51, 1, 4, 2.51, 2.55, 14.1, -0.13], ["Mo", 0.94, 1, 9, 2.47, 2.66, 15.0, 0.26], ["Mo", -1.68, 1, 10, 2.48, 2.65, 14.0, 0.23], ["Si", 1.62, 1, 5, 2.53, 2.61, 13.4, -0.09], ["Si", -1.7, 1, 5, 2.56, 2.7, 13.8, -0.06], ["Si", -1.66, 1, 5, 2.46, 2.61, 14.0, -0.03], ["Mo", 1.57, 1, 10, 2.51, 2.6, 13.5, 0.15], ["Mo", "bulk", null, 10, 2.6, 2.61, 13.3, 0.16], ["Si", "bulk", null, 5, 2.6, 2.61, 13.4, -0.08]]}, "r²SCAN_other_forms": [{"repeat_in_coincidence_cells": 2, "boundary_energy_J_m2": 2.009, "excess_volume_A3_per_A2": 0.23}, {"repeat_in_coincidence_cells": 1, "boundary_energy_J_m2": 2.012, "excess_volume_A3_per_A2": 0.25}], "r²SCAN_structure": {"about": "The relaxed bicrystal, in Cartesian Å. One boundary lies at z = 12.01, and the other at about 0.", "cell": [[8.448, 0.0, 0.0], [-1.797, 7.628, 0.0], [0.0, 0.0, 24.027]], "atoms": ["Mo 3.83 6.95 0.56", "Si 4.45 4.50 0.57", "Si 5.13 1.80 0.61", "Si 3.30 0.11 0.87", "Si 2.09 5.21 0.91", "Mo 2.78 2.71 0.94", "Mo -0.35 5.97 1.57", "Si 0.30 3.46 1.59", "Si 0.84 0.87 1.62", "Si 5.69 6.75 2.18", "Si 6.33 4.21 2.25", "Mo 6.92 1.69 2.27", "Si 3.28 7.54 2.90", "Si 4.48 2.45 2.90", "Mo 3.89 4.96 2.93", "Si 2.09 3.20 3.42", "Mo 2.65 0.66 3.45", "Si 1.47 5.76 3.46", "Mo -0.32 3.99 4.08", "Si -0.93 6.51 4.08", "Si 0.27 1.44 4.10", "Si 6.32 2.21 4.70", "Mo 5.10 7.30 4.72", "Si 5.69 4.76 4.73", "Si 3.29 5.52 5.36", "Mo 3.88 2.96 5.36", "Si 4.47 0.44 5.37", "Si 2.08 1.19 5.95", "Si 1.46 3.74 5.95", "Mo 0.88 6.29 5.96", "Si -0.92 4.50 6.57", "Mo -0.34 1.97 6.57", "Si -1.55 7.06 6.58", "Mo 5.10 5.28 7.20", "Si 5.68 2.74 7.21", "Si 6.31 0.19 7.22", "Si 3.29 3.51 7.82", "Mo 3.87 0.95 7.84", "Si 2.68 6.05 7.85", "Mo 0.88 4.28 8.44", "Si 0.30 6.81 8.48", "Si 1.46 1.73 8.49", "Si 6.90 5.06 9.03", "Si 7.49 2.50 9.04", "Mo 6.28 7.59 9.07", "Mo 5.09 3.28 9.64", "Si 5.65 0.74 9.69", "Si 4.52 5.78 9.81", "Si 2.71 4.05 10.31", "Mo 2.12 6.55 10.33", "Si 3.36 1.58 10.35", "Mo 0.78 2.26 10.88", "Si 0.21 4.72 10.88", "Si -0.40 7.25 10.93", "Si 6.84 3.06 11.45", "Mo 6.38 5.55 11.48", "Si 7.49 0.35 11.50", "Mo 2.82 0.68 12.57", "Si 2.20 3.13 12.59", "Si 1.52 5.82 12.62", "Si 3.35 7.52 12.88", "Si 4.56 2.42 12.93", "Mo 3.87 4.91 12.95", "Mo 7.00 1.66 13.59", "Si 6.35 4.17 13.60", "Si 5.81 6.76 13.63", "Si 0.97 0.88 14.20", "Si 0.32 3.42 14.27", "Mo -0.27 5.94 14.29", "Si 3.37 0.09 14.91", "Si 2.17 5.18 14.92", "Mo 2.76 2.67 14.95", "Si 4.56 4.43 15.44", "Mo 4.00 6.97 15.46", "Si 5.18 1.87 15.48", "Mo 6.97 3.64 16.09", "Si 7.58 1.12 16.10", "Si 6.39 6.19 16.12", "Si 0.33 5.42 16.72", "Mo 1.55 0.33 16.74", "Si 0.97 2.87 16.74", "Si 3.36 2.11 17.38", "Mo 2.77 4.67 17.38", "Si 2.18 7.19 17.38", "Si 4.57 6.44 17.97", "Si 5.19 3.88 17.97", "Mo 5.78 1.34 17.97", "Si 7.57 3.12 18.58", "Mo 6.99 5.66 18.58", "Si 8.20 0.57 18.59", "Mo 1.55 2.35 19.21", "Si 0.97 4.89 19.23", "Si 0.34 7.44 19.23", "Si 3.36 4.12 19.83", "Mo 2.78 6.68 19.86", "Si 3.97 1.58 19.86", "Mo 5.77 3.35 20.45", "Si 6.35 0.82 20.50", "Si 5.19 5.90 20.50", "Si -0.24 2.57 21.05", "Si -0.84 5.13 21.05", "Mo 0.37 0.04 21.09", "Mo 1.56 4.35 21.66", "Si 1.00 6.88 21.70", "Si 2.13 1.84 21.82", "Si 3.95 3.58 22.33", "Mo 4.53 1.08 22.34", "Si 3.30 6.05 22.36", "Mo 5.88 5.36 22.89", "Si 6.44 2.91 22.90", "Si 7.05 0.38 22.95", "Si -0.19 4.57 23.46", "Mo 0.27 2.08 23.50", "Si -0.84 7.28 23.51"]}, "run_times": ["search for the boundary's low forms, on the learned potential NEP89 (in LAMMPS) and the learned potential PET-MAD, 2 runs: 600 to 1,413 s each on 16 vCPUs (AMD EPYC).", "r²SCAN relaxation of the bulk, in our DFT code (3 atoms): 138 s on 16 vCPUs (AMD EPYC).", "r²SCAN relaxation of one form of the boundary, with single points of it and of the perfect crystal, in our DFT code, 3 runs (114 atoms): 370 to 469 s each on 16 vCPUs (AMD EPYC).", "r²SCAN relaxation of one form of the boundary, with single points of it and of the perfect crystal, in our DFT code, 2 runs (222 to 234 atoms): 547 to 639 s each on 32 vCPUs (AMD EPYC).", "r²SCAN single points of the bicrystal and the perfect crystal, in our DFT code, 3 runs (114 to 222 atoms): 314 to 951 s each on 32 vCPUs (AMD EPYC, Intel Xeon).", "search for the weakest cut, on the learned potential PET-MAD (114 atoms): 219 s on 16 vCPUs (AMD EPYC).", "r²SCAN relaxation and single point of the cleaved cell, in our DFT code (114 atoms): 725 s on 32 vCPUs (Intel Xeon).", "PBEsol relaxation of the bulk, in our DFT code (3 atoms): 99 s on 16 vCPUs (AMD EPYC).", "PBEsol single points of the bicrystal and the perfect crystal, in our DFT code (114 atoms): 436 s on 16 vCPUs (Intel Xeon).", "PBEsol single point of the cleaved cell, in our DFT code (114 atoms): 396 s on 32 vCPUs (AMD EPYC).", "RPBE relaxation of the bulk, in our DFT code (3 atoms): 151 s on 16 vCPUs (AMD EPYC).", "RPBE single points of the bicrystal and the perfect crystal, in our DFT code (114 atoms): 393 s on 16 vCPUs (Intel Xeon).", "RPBE single point of the cleaved cell, in our DFT code (114 atoms): 237 s on 32 vCPUs (AMD EPYC)."]}